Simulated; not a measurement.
{"film": "amorphous Ga–Zn oxide (Ga:Zn = 5:1)", "defect": "one Cl in place of an O", "series": "Cl atoms in place of O in amorphous Ga–Zn oxide (Ga:Zn = 5:1), from site to site", "method": "Plane-wave PAW DFT in our DFT code, at the one k-point (¼, ¼, ¼) and at the film's own fixed lattice. r²SCAN found the structures, with the middle of a smooth cutoff at 330 eV in the searches and then at 540 eV. HSE06, DD-PBE0 and HISS are single points at those structures, at 510 eV. DD-PBE0 has 1/ε∞ = 0.309 of exact exchange, by the film's calculated ε∞, and HISS is a double range-separated hybrid. An even number of electrons was relaxed without spin, and then tested for a lower magnetic state in r²SCAN, but not in the hybrids. \"HSE06, relaxed\" is no single point, but has each structure converged again in HSE06. At each charge DFT relaxed starting structures about the site. Where a first round of those gave a form of the wanted sort, with an even number of electrons, a learned potential proposed more. The lowest form of that sort was taken, which needn't be the lowest in the cell. Where hops were searched, it then settled, step by step, into any lower minimum that it reaches with its charge kept, either over less than 0.2 eV or, if that minimum is no hop away, by a way no higher than its lowest hop. The film wasn't annealed about it. At +1 it's the ion Cl⁻ at the chosen O's site, or within 2.5 Å of it. At −1, r²SCAN searched for a form that traps two further electrons on metals, of which one lies within 4.2 Å of that site or of the ion. Where there is none, or the level (+1/−1) lies over the conduction edge, it's a shallow donor as far as this search shows, and any such trap is at most metastable. Its starts had the ion at or beside its site, so that form and level are for an ion that has had no time to diffuse away. Parting into a neutral vacancy and a distant ion is often lower, and is estimated apart, where both were calculated. That adds the vacancy's formation energy to that of the added ion that is its cell's lowest in r²SCAN, with no interaction or barrier. Charge 0 wasn't searched, since all three traps of one electron that we tested gave it to the band in a larger cell. A hop moves the defect by over 1.5 Å, or changes which anions are bonded to each other. It keeps its charge all the way, and in r²SCAN has a barrier back of at least 0.15 eV. Ways on which the charge leaves for a band weren't aimed at, and don't count. A move of under 2.5 Å counts only if the ion both loses a metal and gains one. Changing places with an O was hardly searched. A hop may only cross the void that it's in, and leaving that can take several times as much, so the lowest doesn't show how mobile it is. Its hops were aimed at places between the film's atoms. Most leave its own site vacant, though an O may move in. Those by way of a second vacancy, which may be far lower, weren't searched. A hop's barrier is r²SCAN's highest saddle over the start, with no zero-point energy or correction for images. Where it has several, those within 0.1 eV of that one were tested too, and some lower ones, as where its prefactor is large. Its rate adds the waiting time over any of them that lengthens the wait by a quarter or more in some method. An untested one may still be the slowest. A rate is along that one way, and counts no time in any minimum but the start. A hop's end may fall further. A single hop may be undone, so these aren't the activation energies of diffusion. Climbing-image nudged elastic bands (NEBs) ran towards the likeliest neighbouring minima. A saddle was sought at each hump, and any that converged was relaxed down both sides, until saddles, or NEBs with no hump, joined the two ends, or a few rounds had run. The lowest hops found are given, with each sort of end in turn. Rates are from harmonic transition-state theory with quantum modes and no thermal expansion, times Skodje and Truhlar's tunnelling factor for a parabolic barrier. A prefactor is one saddle's rate divided by exp(−barrier/kT), so it includes the zero-point energy, which the barrier leaves out. Every method's rate has r²SCAN's prefactor, in which any other mode within 15 cm⁻¹ of zero counts as 15. The modes are the whole cell's, at the lower cutoff. Structures and charges are r²SCAN's. A way that was still unjoined after a few rounds of NEBs was dropped, unless those put it under every joined hop, in which case more were run. In, Ga and Zn count as bonded to O, F or N within 2.65, 2.35 and 2.5 Å, and to Cl within 0.35 more. Two anions are bonded within 2.1 Å, or 2.3 with Cl. A metal's count of O leaves out an added O₂. Its bond to O is broken or made if it passes that length by 0.15 Å on both sides.", "film's_making": "The film is modelled by 8 cubic, periodic and stoichiometric cells of 174 atoms, with no surface and no hydrogen of their own. A learned potential cooled each from a melt, at 10 K/ps from 1,900 to 700 K, at no pressure. r²SCAN relaxed the cells to zero pressure, though a cube keeps a shear stress of about 1 GPa, and aged them: it put a vacancy (neutral, and +2) or a proton at each O, or a hydride beside each metal atom, relaxed, undid that and relaxed again, and kept any form that was over 0.04 eV lower with no O–O or metal–metal bond. A wider search can still find lower ones. A sputtered or ALD film isn't made so, and its structure may differ.", "known_errors": "At 14 sites of seven such defects in two compositions, r²SCAN's search was repeated with about twice the starts and paths. Two, of F and Cl in an O's place, found lower starts and hadn't ended. Of the others' 14 lowest barriers, eight stayed within 0.05 eV, and six fell, by 3 to 23%, so a lower hop is often missed. Converged again in cells four times as large, in r²SCAN at the lower cutoff, 13 barriers moved by 0.06 eV (root mean square; 4% of their mean), and one of them by about 20%. Another, which moves 26 atoms, didn't converge there. At the same structures, 94 r²SCAN barriers, none of them O₂'s, differed in VASP by 0.05 eV (root mean square; 4% of their mean), and the oxide ion's by 9%. Against the RPA at the same structures, 131 barriers of F, Cl, N₂ and the oxide ion differed by 8% in r²SCAN, 4% in HSE06, 5% in DD-PBE0 and 14% in HISS (root mean squares, over their mean of 1.3 eV). These defects' prefactors weren't tested, and nor was the harmonic approximation.", "lab_check": "We know of no measured barrier or rate that is surely this defect's, so these values are unchecked.", "cell": {"atoms": "Ga60 Zn12 O102", "side_Å": 12.78, "film's_density_g/cm³": 5.2}, "site": "cell 4, site 169 (Ga3), an O that was chosen at random, apart from its cell's others, though its defect then led to a lower form of the cell", "charges": [{"charge": "+1", "start": {"it_is": "a chloride ion", "its_anions": [{"atom": "Cl", "its_metals_(and_how_many_O_each_has)": "Ga at 2.28 Å (4 O), Ga at 2.53 Å (4 O)", "Bader_charge_e": -0.62}]}, "search": "36 relaxations at neighbouring places, 9 NEBs and 6 saddles, some of which may be the same", "hops": [{"hop": "Cl moves to another place", "its_move_Å": 4.32, "its_metals": {"kept": "none", "lost": "Ga2", "gained": "GaZn"}, "from_its_site_at_the_start_and_the_end_Å": [0.5, 4.3], "an_O_ends_within_1_Å_of_where_it_was": false, "saddles_on_the_way": 1, "film's_change": {"furthest_move": "Cl by 4.32 Å", "move_over_0.5_Å": "1 Cl, 3 Zn, 11 O and 8 Ga", "bonds_broken": "8 Ga–O and 3 Zn–O", "bonds_made": "6 Ga–O and 4 Zn–O"}, "saddle": {"its_unstable_mode_moves_most": "Cl", "its_anions": [{"atom": "Cl", "its_metals_(and_how_many_O_each_has)": "Ga at 2.19 Å (3 O), Zn at 2.30 Å (3 O), Ga at 2.51 Å (4 O)", "Bader_charge_e": -0.6}], "atoms_within_3.5_Å_of_the_moving_Cl_xyz": "Cl 0.00 0.00 0.00; Ga -0.32 1.93 0.99; Zn -0.88 1.18 -1.77; Ga 1.02 -1.85 1.35; O 0.52 -0.52 2.56; O 1.07 -2.34 -0.70; O 0.06 -0.12 -2.79; O -0.26 2.71 -0.64; O -2.51 -0.24 1.46; Ga 0.43 -1.88 -2.39; Ga -1.33 -0.84 2.77; O 1.13 2.23 2.02; O -2.41 -2.25 -0.51; O -0.64 -2.70 1.86", "imaginary_wavenumber_cm⁻¹": 73}, "end": {"it_is": "a chloride ion", "its_anions": [{"atom": "Cl", "its_metals_(and_how_many_O_each_has)": "Zn at 2.24 Å (3 O), Ga at 2.67 Å (5 O)", "Bader_charge_e": -0.69}]}, "end_over_the_start_eV": {"r²SCAN": 2.39, "HSE06": 2.5, "DD-PBE0": 2.48, "HISS": 2.5, "HSE06, relaxed": 2.49}, "barrier_eV": {"r²SCAN": 3.65, "HSE06": 3.7, "DD-PBE0": 3.65, "HISS": 3.59, "HSE06, relaxed": 3.69}, "barrier's_range_across_methods": {"eV": 0.11, "percent_of_their_mean": 3}, "zero-point_change_eV": 0.07, "rates": {"100 °C": {"prefactor_THz": 1.1, "log10_of_the_rate_per_second": {"r²SCAN": -37.3, "HSE06": -37.9, "DD-PBE0": -37.3, "HISS": -36.5, "HSE06, relaxed": -37.9}, "range_in_decades": 1.4}, "250 °C": {"prefactor_THz": 1.6, "log10_of_the_rate_per_second": {"r²SCAN": -23.0, "HSE06": -23.4, "DD-PBE0": -22.9, "HISS": -22.4, "HSE06, relaxed": -23.4}, "range_in_decades": 1.0}, "400 °C": {"prefactor_THz": 1.9, "log10_of_the_rate_per_second": {"r²SCAN": -15.0, "HSE06": -15.4, "DD-PBE0": -15.0, "HISS": -14.6, "HSE06, relaxed": -15.4}, "range_in_decades": 0.8}}, "notes": ["Much of the cell rearranges on the way, so its barrier and prefactor may depend strongly on the cell's size."]}], "notes": ["While its hops were searched, it settled 0.18 eV under the first search's lowest form, in r²SCAN, and they start from there."]}], "note_on_the_runs": "A run of rough relaxations has up to four, with the time of all and the steps of the longest.", "run_times": ["rough r²SCAN relaxations of a search, in our DFT code, 10 runs (174 atoms): 378 to 1,471 s each on 4 vCPUs (AMD EPYC, Intel Xeon).", "rough r²SCAN bands, with their saddles and descents, in our DFT code, 9 runs (174 atoms): 287 to 2,639 s each on 4 vCPUs (AMD EPYC, AMD EPYC 9755, Intel Xeon).", "r²SCAN saddle search and single point, in our DFT code (174 atoms): 345 s on 8 vCPUs (AMD EPYC 9755).", "single points in HSE06, DD-PBE0, HISS, with the search for lower states, in our DFT code, 2 runs (174 atoms): 39 to 42 s each on one H100.", "HSE06 saddle search and single point, in our DFT code (174 atoms): 30 s on one H100.", "r²SCAN relaxation and single point, in our DFT code (174 atoms): 210 s on 8 vCPUs (AMD EPYC).", "HSE06 relaxation and single point, in our DFT code (174 atoms): 25 s on one H100.", "the whole cell's rough r²SCAN force constants, by finite differences, in our DFT code, 2 runs (174 atoms): 173 to 192 s each on one H100."]}